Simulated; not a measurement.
{"property": "binding of a point defect to a dislocation", "host": "Cu", "host_structure": "fcc", "dislocation": "1/2⟨110⟩ edge dislocation", "burgers_vector": "1/2⟨110⟩, 2.52 Å long", "line": "⟨112⟩", "glide_plane": "{111}", "defect": "Bi in place of Cu", "series": ["Substitutes for Cu, and its vacancy, at the 1/2⟨110⟩ edge dislocation in Cu, by defect", "Bi in place of Cu at the dislocations of Cu, by dislocation", "Substitutional Bi at the 1/2⟨110⟩ edge dislocation in fcc elements, by host"], "definition": "The defect's energy in the perfect crystal less that at its best place found at the core, each over the same cell without it, so that a positive value means attraction. The defect is defined by the atoms added and removed, and may take any shape.", "cell": "A periodic cell of 744 atoms, 8.7 Å long along the line, has two straight dislocations of opposite sign. Each lies 22 Å from the nearest other, and the cell was strained to cancel its mean normal stresses across the line, which leaves shear stresses of up to 0.7 GPa. Like dislocations repeat every 39 Å on a glide plane, which makes a split or spread core narrower than a lone one. One dislocation takes the defect.", "method": "Plane-wave PAW DFT in our DFT code, at 0 K, with no vibrations or spin–orbit coupling. Every run has a cutoff of 330 eV (the middle of its fade, and below the program's default for many elements), with our DFT code's larger frozen core for Cu, and Gaussian smearing of 0.25 eV. PBEsol relaxed the structures, at its own lattice. The values in r²SCAN and RPBE are single points on those, scaled to each one's own volume. Each supercell's energy follows our DFT code's search for lower electronic states, magnetic ones included. The reference is a perfect supercell of 288 atoms with the same length along the line. Forces are under 0.02 eV/Å, with the atoms over 10 Å across the line from the defect held, on a 1×1×2 k-mesh that is shifted by a quarter step. Half-shifted meshes of 2×2×7 and 3×3×7 in the two cells, run from the same moments with no new search, change PBEsol's binding by +0.09 eV, which is added to each method's value. They also decide between places within 0.08 eV.", "search": "At the core the learned potential PET-MAD made 47 relaxations, from unlike sites and from random leaps. DFT relaxed 6 structures: the lowest of those and some sites picked for their strain or bonding. The perfect crystal was searched likewise, with 1 in DFT.", "known_errors": "This kind of calculation narrowly missed its check against measurements. r²SCAN gave 9 of 13 bindings within a factor of 1.5 (median error 18%), while H in Al, N in Fe, O in Ta and Ag in Al were 36 to 70% too weak. Differences between like cases had 13 of 16 signs right, but a median error of 53%, where 50% was allowed. That covers only the hosts Al, Fe, Ni, Cu, Ag, Ta and W. In a test with embedded-atom potentials, this cell bound a vacancy 16% more strongly in Al and 26% more strongly in Cu than a cell over twice as wide. In 5 DFT repeats, a line at least half as long again changed the binding by 0.015 eV (3%) on average. In 11 random cases, a search twice as wide and from another seed changed none by over 0.03 eV (3%). On nine bindings in Al, Cu, Mo and W, eight of them in smaller cells, r²SCAN in VASP differed by 0.012 eV (2%) on average, and by at most 0.035 eV (9%). On 27 in Al, Nb and Ta it differed by 0.029 eV (4%) on average, and most for Fe, whose moments differed too: by 0.12 eV (14%) in Ta, and by 0.23 eV in Nb, where our DFT code found no binding. In 58 tests of r²SCAN, PBEsol and RPBE on small cells, these settings gave forces within 0.5% of those at 600 eV with the default cores.", "binding_energy_eV": {"PBEsol": 0.75, "r²SCAN": 0.74, "RPBE": 0.65}, "agreement": "All find attraction. They span 0.10 eV, or 14% of their mean size.", "by_place": {"about": "PBEsol's binding at each unlike place that it relaxed, on the relaxations' mesh, plus the finer meshes' change of the best place's binding. So the other rows can be 0.1 eV off.", "columns": ["x from the core's middle (Å)", "y", "the clean site's volume (% over the crystal's)", "nearest atoms", "binding (eV)"], "rows": [[-4.0, 1.3, 5.8, "13 Cu at 2.62–3.08 Å", 0.75], [4.1, 1.3, 5.9, "13 Cu at 2.62–3.06 Å", 0.74], [-5.3, 1.4, 5.8, "13 Cu at 2.62–3.00 Å", 0.72], [15.9, -0.3, 0.0, "12 Cu at 2.64–2.67 Å", -0.02, "between the dislocations"], [4.8, -0.7, -2.5, "13 Cu at 2.55–3.16 Å", -0.23], [-4.9, -2.8, -2.6, "12 Cu at 2.57–2.71 Å", -0.4]]}, "structures_in_PBEsol": {"about": "Of the main states. Atoms are given in Å from the guest, with z along the line, and at the core y normal to {111}. The crystal's nearest neighbours are 2.52 Å apart. A Löwdin charge depends on its basis, and suits only a comparison of the two places.", "clean_core": {"atoms_unlike_the_crystal's_by_common_neighbour_analysis_in_4.36_ang_of_line": {"bcc": 2, "hcp": 10, "other": 8}}, "at_the_core": {"ang_from_the_core's_middle": 4.2, "side": "away from the extra half-plane (stretched)", "clean_site's_Voronoi_volume_percent_over_the_crystal's": 5.8, "nearest_atoms": "13 Cu at 2.62–3.08 Å", "ang_off_its_site": 0.03, "host_atoms_that_moved_over_0.3_bonds": 0, "Lowdin_charge_e": -0.73, "moment_added_to_the_cell_muB": 0.0, "atoms": ["Bi 0.00 0.00 0.00", "Cu 0.45 -2.28 -1.20", "Cu -1.44 2.13 0.59", "Cu -0.81 -2.26 1.14", "Cu 1.53 2.07 0.65", "Cu -1.51 -0.02 2.20", "Cu 0.02 2.05 -1.73", "Cu 1.46 -0.05 -2.26", "Cu 1.52 -0.04 2.33", "Cu -1.54 -0.01 -2.37", "Cu 2.86 -0.04 0.06", "Cu -2.88 0.05 -0.14", "Cu 1.64 -2.17 0.98", "Cu -1.98 -2.12 -1.03", "Cu 0.03 1.97 2.74", "Cu 2.73 1.97 -1.59", "Cu 2.83 -2.12 -1.27", "Cu -2.66 2.08 -1.66"]}, "in_the_perfect_crystal": {"nearest_atoms": "12 Cu at 2.65–2.66 Å", "ang_off_its_site": 0.0, "host_atoms_that_moved_over_0.3_bonds": 0, "Lowdin_charge_e": -0.74, "moment_added_to_the_cell_muB": 0.0, "atoms": ["Bi 0.00 0.00 0.00", "Cu -1.34 -0.01 -2.29", "Cu 1.34 0.01 2.29", "Cu 1.34 0.00 -2.28", "Cu -1.34 0.01 2.28", "Cu -1.33 -2.18 -0.75", "Cu 1.33 2.18 0.75", "Cu 1.34 -2.18 -0.75", "Cu -1.34 2.18 0.75", "Cu -2.66 0.00 0.00", "Cu 0.00 2.17 -1.54", "Cu 0.00 -2.17 1.54", "Cu 2.66 0.00 0.00", "Cu 0.00 -2.07 -2.89", "Cu 0.00 2.08 2.89", "Cu 2.54 -2.07 1.47", "Cu -2.54 2.07 -1.47", "Cu 2.54 2.07 -1.47", "Cu -2.54 -2.07 1.47"]}}, "run_times": ["PBEsol relaxation of the host alone in the dipole's cell, with a search for lower electronic states, in our DFT code (744 atoms): 177 s on one H200.", "a search of a defect's sites and shapes, with the learned potential PET-MAD, 2 runs (288 to 744 atoms): 99 to 282 s each on 16 vCPUs (AMD EPYC, Intel Xeon).", "PBEsol relaxation of the defect in the dipole's cell, with a search for lower electronic states, in our DFT code, 5 runs (744 atoms): 163 to 185 s each on one H200.", "PBEsol relaxation of the defect in the dipole's cell, with a search for lower electronic states, in our DFT code (744 atoms): 180 s on one H100.", "PBEsol single point of the host alone in the dipole's cell, on a finer mesh, in our DFT code (744 atoms): 81 s on one H200.", "PBEsol single point of the defect in the dipole's cell, on a finer mesh, in our DFT code, 2 runs (744 atoms): 103 to 106 s each on one H100.", "PBEsol single point of the defect in the dipole's cell, on a finer mesh, in our DFT code (744 atoms): 84 s on one H200.", "r²SCAN single point of the defect in the dipole's cell, with a search for lower electronic states, in our DFT code (744 atoms): 279 s on one H100.", "r²SCAN single point of the host alone in the dipole's cell, with a search for lower electronic states, in our DFT code (744 atoms): 252 s on one H200.", "RPBE single point of the defect in the dipole's cell, with a search for lower electronic states, in our DFT code (744 atoms): 174 s on one H100.", "RPBE single point of the host alone in the dipole's cell, with a search for lower electronic states, in our DFT code (744 atoms): 149 s on one H200.", "PBEsol relaxation of the host alone in the perfect supercell, with a search for lower electronic states, in our DFT code (288 atoms): 675 s on 16 vCPUs (AMD EPYC).", "PBEsol relaxation of the defect in the perfect supercell, with a search for lower electronic states, in our DFT code (288 atoms): 1,019 s on 16 vCPUs (AMD EPYC).", "PBEsol single point of the host alone in the perfect supercell, on a finer mesh, in our DFT code (288 atoms): 26 s on one H200.", "PBEsol single point of the defect in the perfect supercell, on a finer mesh, in our DFT code (288 atoms): 29 s on one H200.", "r²SCAN single point of the defect in the perfect supercell, with a search for lower electronic states, in our DFT code (288 atoms): 1,456 s on 16 vCPUs (Intel Xeon).", "r²SCAN single point of the host alone in the perfect supercell, with a search for lower electronic states, in our DFT code (288 atoms): 1,146 s on 16 vCPUs (AMD EPYC).", "RPBE single point of the defect in the perfect supercell, with a search for lower electronic states, in our DFT code (288 atoms): 1,296 s on 16 vCPUs (AMD EPYC).", "RPBE single point of the host alone in the perfect supercell, with a search for lower electronic states, in our DFT code (288 atoms): 707 s on 16 vCPUs (AMD EPYC)."]}